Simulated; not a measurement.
{"series": "Adsorption of the chlorosilanes on chlorinated rutile TiO₂(110), with 2.6 terminal Cl and 2.6 bridging Cl per nm²", "what_changes": "the number of Cl", "about": "These values are gathered from the members' own records, and the series may have further members that aren't given here. A pair of members is compared in the methods that have both. The methods disagree on it if two put it in opposite orders, each by more than any stated margin, and it's otherwise too close to tell if one is within that margin. Signs are counted likewise. A percentage is null where the mean size is within the margin. Agreement between methods doesn't show that they're right.", "quantities": [{"quantity": "adsorption energy, in eV", "methods_and_checks": ["Plane-wave PAW DFT, with one adsorbate in a periodic slab's cell. A learned potential proposed the poses, r²SCAN+rVV10 relaxed the best, and the other functionals took its lowest structure, which they relaxed again on metals and left as it was elsewhere, so another form may be lower in them. Each value is for the lowest structure found in which the adsorbate stays whole, counted from the clean slab and the free adsorbate, and is negative for binding. A member that reacted in every start, or in effect in its lowest structure, is missing. Reactions weren't searched for and no barrier was calculated, so a member with no remark on a lower product may be only metastable too. Members can also differ in their cell, as each one's coverage shows, and unlike surfaces in their slab's thickness and in how fully they're ended."], "members": [{"member": "SiH4", "note": "0.9 per nm²; H bonded to the surface's Ti at 2.19 Å; the search also met a lower product of a reaction, at -1.62 eV in r²SCAN+rVV10; its class is unchecked against measurements", "r²SCAN+rVV10": -0.56, "rev-vdW-DF2": -0.48, "RPBE-D3": -0.52, "HSE06-D3": -0.68, "ωB97M-V": -0.63}, {"member": "SiH2Cl2", "note": "0.9 per nm²; Cl bonded to the surface's Ti at 2.90 Å; the search also met a lower product of a reaction, at -0.81 eV in r²SCAN+rVV10; its class is unchecked against measurements", "r²SCAN+rVV10": -0.72, "rev-vdW-DF2": -0.59, "RPBE-D3": -0.56, "HSE06-D3": -0.89, "ωB97M-V": -0.82}, {"member": "SiHCl3", "note": "0.9 per nm²; H partly bonded to the surface's Ti at 2.32 Å; its class is unchecked against measurements", "r²SCAN+rVV10": -0.65, "rev-vdW-DF2": -0.53, "RPBE-D3": -0.53, "HSE06-D3": -0.87, "ωB97M-V": -0.75}, {"member": "SiCl4", "note": "0.9 per nm²; Cl partly bonded to the surface's Ti at 3.10 Å; its class is unchecked against measurements", "r²SCAN+rVV10": -0.55, "rev-vdW-DF2": -0.46, "RPBE-D3": -0.46, "HSE06-D3": -0.74, "ωB97M-V": -0.63}], "agreement": {"margin": 0.05, "all methods": {"on_each_member's_sign": {"agree": 4, "disagree": 0}, "on_each_pair's_order": {"agree": 2, "disagree": 1, "too_close_to_tell": 3}}, "rev-vdW-DF2 against r²SCAN+rVV10": {"on_each_member's_sign": {"agree": 4, "disagree": 0}, "on_each_pair's_order": {"agree": 4, "disagree": 0, "too_close_to_tell": 2}, "mean_difference": 0.105, "mean_absolute_difference_as_percent_of_the_mean_size": 16.9, "mean_absolute_difference_in_changes_between_members_as_percent_of_their_mean_size": 30.0}, "RPBE-D3 against r²SCAN+rVV10": {"on_each_member's_sign": {"agree": 4, "disagree": 0}, "on_each_pair's_order": {"agree": 2, "disagree": 0, "too_close_to_tell": 4}, "mean_difference": 0.102, "mean_absolute_difference_as_percent_of_the_mean_size": 16.5, "mean_absolute_difference_in_changes_between_members_as_percent_of_their_mean_size": 65.0}, "HSE06-D3 against r²SCAN+rVV10": {"on_each_member's_sign": {"agree": 4, "disagree": 0}, "on_each_pair's_order": {"agree": 4, "disagree": 0, "too_close_to_tell": 2}, "mean_difference": -0.175, "mean_absolute_difference_as_percent_of_the_mean_size": 28.2, "mean_absolute_difference_in_changes_between_members_as_percent_of_their_mean_size": 53.3}, "ωB97M-V against r²SCAN+rVV10": {"on_each_member's_sign": {"agree": 4, "disagree": 0}, "on_each_pair's_order": {"agree": 5, "disagree": 0, "too_close_to_tell": 1}, "mean_difference": -0.0875, "mean_absolute_difference_as_percent_of_the_mean_size": 14.1, "mean_absolute_difference_in_changes_between_members_as_percent_of_their_mean_size": 18.3}}}]}